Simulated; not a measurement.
{"property": "segregation of a dopant, solute or vacancy to a planar fault", "host": "CdTe", "host_structure": "zinc-blende", "fault": "intrinsic stacking fault on (1 1 1)", "guest": "Co on a site of Cd, neutral", "series": ["Guests on sites of Cd at the intrinsic stacking fault on (1 1 1) in zinc-blende CdTe"], "definition": "A segregation energy is that of the cell with the guest at a site, less that with it at the reference, 8.1 Å from the fault's middle. A negative one means that the fault binds the guest. The record is for this charge alone, which needn't be the stable one.", "method": "r²SCAN, with plane waves and PAW, in a fixed periodic cell of 120 sites, in which the faults lie 19 Å apart and the guest 16.1 Å from its images. The learned potential PET-MAD, which knows no charge, relaxed 20 starts, with the guest or its neighbours pushed off each site. r²SCAN relaxed every atom, from each ideal site, shaken and without symmetry. The plane waves faded out smoothly about a cutoff of 510 eV, with Gaussian smearing of 0.01 eV, and energies are taken to zero width. The k-mesh was 2×2×1, shifted off Γ. The DFT code's search for lower electronic states ran on each final structure, and included magnetic ones. HSE06 and PBEsol repeated the main sites as single points on r²SCAN's structures, at 390 and 390 eV. The structures were scaled by 0.990 for PBEsol, which brings the pure host to that functional's own volume. There is no spin–orbit coupling, and no vibration or temperature. Neighbours are listed out to 3.46 Å, or to 1.22 times the nearest one's distance if that is more.", "known_errors": "No segregation energy has been checked against a measurement. Wider or longer cells moved ten guests' energies by 0.003 eV (3%) on average, and at most by 0.019. A search with about three times the starts, and harder shakes, changed one of 32 cases drawn at random by over 0.01 eV: an interstitial H, by 0.08. None of those guests had a lone pair.", "segregation_energy_on_the_site_nearest_the_fault's_middle_eV": {"r2SCAN": 0.023, "HSE06": 0.014, "PBEsol": 0.031}, "agreement": "The methods agree on the sign. They span 0.017, or 75% of their mean size.", "lowest_site_near_the_fault": {"height_ang": 4.27, "segregation_energy_eV": {"r2SCAN": 0.004, "HSE06": 0.002, "PBEsol": 0.004}}, "sites": [{"height_ang": 0.48, "segregation_energy_eV": {"r2SCAN": 0.023, "HSE06": 0.014, "PBEsol": 0.031}, "r2SCAN": {"without_the_guest": {"stacking": "hexagonal", "neighbours_ang": "4 Te at 2.842", "bader_charge_e": 0.63}, "neighbours_ang": "3 Te at 2.637, 1 Te at 2.649", "move_off_the_site_ang": 0.02, "bader_charge_e": 0.64, "moment_muB": 2.44, "gap_on_a_mesh_that_misses_the_band_edges_eV": 1.42}}, {"height_ang": -3.32, "segregation_energy_eV": {"r2SCAN": 0.02, "HSE06": 0.014, "PBEsol": 0.028}, "r2SCAN": {"without_the_guest": {"stacking": "hexagonal", "neighbours_ang": "4 Te at 2.842", "bader_charge_e": 0.62}, "neighbours_ang": "3 Te at 2.637, 1 Te at 2.648", "move_off_the_site_ang": 0.01, "bader_charge_e": 0.64, "moment_muB": 2.44, "gap_on_a_mesh_that_misses_the_band_edges_eV": 1.42}}, {"height_ang": 4.27, "segregation_energy_eV": {"r2SCAN": 0.004, "HSE06": 0.002, "PBEsol": 0.004}, "r2SCAN": {"without_the_guest": {"stacking": "cubic", "neighbours_ang": "4 Te at 2.840", "bader_charge_e": 0.62}, "neighbours_ang": "4 Te at 2.636", "move_off_the_site_ang": 0.01, "bader_charge_e": 0.64, "moment_muB": 2.44, "gap_on_a_mesh_that_misses_the_band_edges_eV": 1.43}}, {"height_ang": -7.11, "segregation_energy_eV": {"r2SCAN": 0.003}, "r2SCAN": {"without_the_guest": {"stacking": "cubic", "neighbours_ang": "4 Te at 2.839", "bader_charge_e": 0.62}, "neighbours_ang": "4 Te at 2.637", "move_off_the_site_ang": 0.0, "bader_charge_e": 0.64, "moment_muB": 2.44, "gap_on_a_mesh_that_misses_the_band_edges_eV": 1.43}}, {"height_ang": 8.05, "role": "the reference", "stands_at_eV": 0.0, "r2SCAN": {"without_the_guest": {"stacking": "cubic", "neighbours_ang": "4 Te at 2.839", "bader_charge_e": 0.62}, "neighbours_ang": "4 Te at 2.636", "move_off_the_site_ang": 0.0, "bader_charge_e": 0.64, "moment_muB": 2.44, "gap_on_a_mesh_that_misses_the_band_edges_eV": 1.44}}], "change_in_the_fault's_energy_for_each_percent_of_those_sites_mJ_per_m2": {"about": "It's an estimate for dilute guests spread at random, with no segregation. One part sums the energies on the 3 atomic planes of Cd nearest the fault, and is uncertain by about 0.1, from the reference alone. The other is from the fault's own stress, as each per cent changes the lattice by −0.09%, taken as alike along all axes.", "r2SCAN": 0.3, "its_parts": {"from_the_sites": 0.4, "from_the_lattice": -0.1}}, "relaxation_volume_at_the_reference_from_the_cell's_pressure_r2SCAN_ang3": -19.0, "clean_fault_r2SCAN": {"energy_mJ_per_m2": 9.3, "expansion_along_the_normal_ang": 0.017, "volume_for_each_site_ang3": 35.28}, "perfect_crystal_r2SCAN": {"space_group": "F-43m (216)", "unstrained_cell_to_which_the_indices_refer": {"a_ang": 6.558, "b_ang": 6.558, "c_ang": 6.558, "alpha": 90.0, "beta": 90.0, "gamma": 90.0}, "bulk_modulus_at_fixed_shape_and_sites_GPa": 40, "unstrained_gap_eV": 1.17}, "structures_r2SCAN": {"about": "The atoms are those nearest the guest, in Å from it, with z along the fault's normal.", "cell_ang": [[13.911, -8.031, 0.0], [0.0, 16.063, 0.0], [0.0, 0.0, 18.946]], "at_a_height_of_0.48_ang": ["Co 0.000 0.000 0.000", "Te -2.155 -1.245 -0.869", "Te 0.001 2.489 -0.869", "Te 2.156 -1.244 -0.870", "Te 0.001 0.000 2.649", "Cd -2.287 -1.320 -3.725", "Cd 0.000 2.641 -3.724", "Cd 2.289 -1.321 -3.725", "Cd -4.575 0.004 0.012", "Cd 2.293 3.960 0.013", "Cd -2.283 -3.965 0.013", "Cd 2.286 -3.965 0.011", "Cd -2.291 3.961 0.012", "Cd 4.577 0.004 0.012", "Cd -2.279 -1.315 3.756", "Cd 0.000 2.631 3.756", "Cd 2.280 -1.316 3.755", "Te 0.001 0.000 -4.758"], "at_the_reference": ["Co 0.000 0.000 0.000", "Te 0.001 0.000 2.635", "Te 2.154 1.244 -0.872", "Te 0.001 -2.488 -0.873", "Te -2.154 1.244 -0.873", "Cd 2.288 1.320 -3.723", "Cd 0.000 -2.641 -3.724", "Cd -2.286 1.320 -3.724", "Cd -2.282 -1.317 3.734", "Cd 0.000 2.635 3.734", "Cd 2.283 -1.317 3.734", "Cd 4.577 0.002 -0.001", "Cd -2.286 -3.965 -0.002", "Cd -4.577 0.002 -0.001", "Cd -2.290 3.963 -0.001", "Cd 2.291 3.963 -0.001", "Cd 2.287 -3.965 0.000"]}, "run_times": ["r²SCAN relaxation of the perfect crystal, in the DFT code (2 atoms): 9 s on 8 vCPUs (AMD EPYC).", "r²SCAN relaxation of a fault, with single points of it and of the perfect crystal, in the DFT code (10 atoms): 30 s on 16 vCPUs (AMD EPYC).", "a search of a guest's sites and forms on the learned potential PET-MAD (120 atoms): 52 s on 16 vCPUs (Intel Xeon).", "r²SCAN runs of the wide cell without a guest, in the DFT code, 2 runs (120 atoms): 91 to 125 s each on 16 vCPUs (AMD EPYC, AMD EPYC 9755).", "r²SCAN relaxation and single point of a guest at one site, in the DFT code, 5 runs (120 atoms): 842 to 2,174 s each on 16 vCPUs (AMD EPYC, AMD EPYC 9755, Intel Xeon).", "HSE06 single points on r²SCAN's structures, in the DFT code (120 atoms): 143 s on one H100.", "PBEsol search for the perfect crystal's volume, in the DFT code (2 atoms): 4 s on 8 vCPUs (AMD EPYC).", "PBEsol single points on r²SCAN's structures, in the DFT code, 4 runs (120 atoms): 156 to 203 s each on 16 vCPUs (AMD EPYC, Intel Xeon 6975P-C)."]}